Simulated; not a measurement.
{"reaction": "Hf(N(CH3)2)4 + HCOOH → Hf(N(CH3)2)3(HCOO) + HN(CH3)2", "what": "Protolysis in the gas: the HCOO of HCOOH takes the place of N(CH3)2 on Hf, and that leaves with its H.", "abbreviations": {"HCOO": "formate"}, "about": "One reaction of two uncharged molecules in the gas. The first is a precursor for atomic layer or chemical vapour deposition, a fragment of one or the product of its earlier exchanges, and the other a co-reactant, etchant, by-product or radical that it may meet. Such reactions run where doses overlap, and are only analogues of those on a surface. The reaction was listed by rule, so the same pair may react faster in another way, and its molecules may never have been made. Each is taken as a monomer, though some, such as BH3 and many of Al's, dimerise. Formulas show which atoms are joined, and no multiple bonds.", "method": {"program": "PySCF 2.15.1, in Gaussian basis sets with density fitting. Elements beyond Kr have scalar-relativistic core potentials, and lighter ones no relativity.", "search": "The learned potential OrbMol-v2 searched each molecule's shapes, conformers and spins. It sought the path from random guesses with the bonds half made, and by drawing the free molecules together, and followed each saddle down on both sides. Isomers of one complex are taken to interconvert freely.", "structures": "The lowest few forms of each molecule and the lowest path's saddles were relaxed in ωB97X-D3(BJ), in def2-TZVP with def2-SVP on C and H. So were that path's intermediates, and the reactants' complex and the deepest one where the potential binds them by over 34 kJ/mol, in one whole spin. That functional also gave the harmonic vibrations (by finite differences), the dipoles, the Mayer bond orders and the Hirshfeld charges, whose free atoms are spherical, spin-restricted Hartree–Fock ones.", "energies": "Single points on those structures in def2-TZVPD, with no counterpoise correction. ωB97M-V is the main method, and each molecule has the spin that is lowest in it. Open shells are unrestricted, and so is a singlet saddle, pair's complex or molecule with a partly filled d shell, where ωB97X-D3(BJ) finds that lower. Those states were tested for stability only in that functional, from which the others start. The d⁰ molecules of Cr, Ru and Os were tested too, unless a doubt says otherwise, but are taken as open shells only where all four functionals prefer that by 8 kJ/mol or more, since exact exchange favours it. Other singlet molecules are restricted and untested. r²SCAN has no exact exchange, and usually puts barriers too low. Spin–orbit coupling is left out, but for the levels of free O, OH and halogen atoms, which are from separate first-order PBE0 runs in our DFT code.", "thermal_terms": "Ideal gases at 1 bar, of rigid rotors with unscaled harmonic vibrations, each in one conformer. The entropy of modes under about 100 cm⁻¹ is damped by Grimme's formula. All the methods share these terms.", "rates": "Transition-state theory from the free reactants over each saddle, with Eckart's tunnelling. That is in series with their meeting, as hard spheres 5 Å across, and with the products' parting, by detailed balance with such a meeting (or for a single product, with its falling apart at kT/h). They're forward rates, in the limit of high pressure, with any complex in a steady state. An error of 10 kJ/mol changes one eightfold at 300 °C. The shared entropies' error can be tenfold too, and isn't in the spread."}, "known_errors": ["Against measurements on small molecules, ωB97M-V missed three of our five marks. Its reaction enthalpies are off by 7 kJ/mol on average (8%) in 27 cases with no transition metal, which passed, and by 20 (24%) in 14 with one, which missed. Its 16 rates of abstraction are off threefold on average, which passed. Its 12 other rates are off twentyfold, and their changes between like cases by 106%, which missed. The worst are its only two of transition metals: Ti(NMe2)4 with NH3 is ten million times too slow, for no known reason, and Fe(CO)4 with H2, which changes spin, 20,000 times too fast. Its 20 activation energies are off by 7 kJ/mol (42%), which missed. In that order CCSD(T), which lacks that Ti case, is off by 6%, 16%, elevenfold, eightfold and 21%. Four more cases have no calculated rate. Nearly all the rates are of silanes and germanes, and none is of Mo, W, Ru, Rh or Ir, nor of an exchange between centres, a silylation, an addition to an oxo or a transfer of O.", "In 47 random cases with a rate, most of them small, a separate search from other random starts gave one over ten times higher in 1 (2%), by 300,000 times, and over ten times lower in 2.", "DFT refines only the potential's lowest saddle for a stage, unless that fails. "], "molecules": {"Hf(N(CH3)2)4": {"spin": "singlet", "reacting_bonds": ["Hf–N 2.05 Å, order 1.04"], "charges_e": ["Hf +0.70"], "dipole_D": 0.01, "symmetry_number": 2}, "HCOOH": {"spin": "singlet", "reacting_bonds": ["H–O 0.97 Å, order 0.95"], "dipole_D": 1.52, "symmetry_number": 1}, "Hf(N(CH3)2)3(HCOO)": {"spin": "singlet", "reacting_bonds": ["Hf–O 2.27 Å, order 0.49; summed over that group's 2 donor atoms, 0.97"], "charges_e": ["Hf +0.72"], "dipole_D": 0.38, "symmetry_number": 1}, "HN(CH3)2": {"spin": "singlet", "reacting_bonds": ["H–N 1.01 Å, order 0.98"], "dipole_D": 1.07, "symmetry_number": 1}}, "reaction_enthalpy_at_298_K_kJ_mol": {"ωB97M-V": -110.8, "PW6B95-D3(BJ)": -109.9, "PBE0-D3(BJ)": -100.1, "r²SCAN-D4": -109.2, "range": "10.7 kJ/mol, 10% of their mean size", "signs": "agree"}, "of_which_zero_point_kJ_mol": 7.1, "reaction_entropy_at_298_K_J_mol_K": -14.1, "ωB97M-V_reaction_free_energy_at_1_bar_kJ_mol": {"100 °C": -106.4, "200 °C": -106.2, "300 °C": -106.2, "400 °C": -106.4}, "paths": [{"whole_spin": "singlet", "tries": 88, "path": "The lowest found. A lower one may exist.", "stages": [{"no_barrier": "On the potential the free reactants can fall together into the products' complex with no barrier. ωB97X-D3(BJ) single points at 25 places on that approach, from +8 to -172 kJ/mol over those molecules in their lowest spins, show none over 4 kJ/mol, though one between two of them wouldn't show, and that functional and basis tend to bind more than ωB97M-V does."}], "lowest_complexes_found": [{"what": "the products' complex", "enthalpy_over_the_free_reactants_at_298_K_kJ_mol": {"ωB97M-V": -192.9, "PW6B95-D3(BJ)": -184.1, "PBE0-D3(BJ)": -172.9, "r²SCAN-D4": -184.3, "range": "20.0 kJ/mol, 11% of their mean size", "signs": "agree"}, "entropy_at_298_K_J_mol_K": -189.1, "parting": ["Hf–N 2.49 Å, order 0.30", "H–O 2.74 Å, order 0.00"], "forming": ["Hf–O 2.29 Å, order 0.46; summed over that group's 2 donor atoms, 0.91", "H–N 1.02 Å, order 0.94"], "charge_on_the_first_reactants_atoms_e": 0.14}, {"what": "the reactants' complex", "enthalpy_over_the_free_reactants_at_298_K_kJ_mol": {"ωB97M-V": -43.5, "PW6B95-D3(BJ)": -42.3, "PBE0-D3(BJ)": -46.6, "r²SCAN-D4": -49.0, "range": "6.7 kJ/mol, 15% of their mean size", "signs": "agree"}, "entropy_at_298_K_J_mol_K": -170.9, "parting": ["Hf–N 2.13 Å, order 0.76", "H–O 1.04 Å, order 0.79"], "forming": ["Hf–O 3.63 Å, order 0.05", "H–N 1.63 Å, order 0.16"], "charge_on_the_first_reactants_atoms_e": 0.13}]}], "rates": {"no_saddle": "The methods enter only by the reaction's free energy, so their agreement says nothing of the rate's error.", "°C": [100, 200, 300, 400], "log10_rate_constant_cm3_per_molecule_and_s": {"hard spheres": [-9.5, -9.4, -9.4, -9.3]}, "ωB97M-V_log10_chance_per_collision": [0.0, 0.0, 0.0, 0.0], "ωB97M-V_limited_at_300_°C_by": "the reactants' meeting, so this is only a ceiling, and the need to line up can make the real rate far lower"}, "run_times": ["search over shapes, conformers and spins, with the learned potential OrbMol-v2, 2 runs (32 to 37 atoms): 169 to 175 s each on 16 vCPUs (AMD EPYC).", "ωB97X-D3(BJ) relaxations and vibrations, and single points in four functionals, in PySCF, 2 runs (32 to 37 atoms): 4,781 to 4,979 s each on 16 vCPUs (AMD EPYC, Intel Xeon).", "search over shapes, conformers and spins, with the learned potential OrbMol-v2, 2 runs (5 to 10 atoms): 21 to 25 s each on 4 vCPUs (AMD EPYC).", "ωB97X-D3(BJ) relaxations and vibrations, and single points in four functionals, in PySCF, 2 runs (5 to 10 atoms): 63 to 95 s each on 4 vCPUs (AMD EPYC).", "search for a reaction's path, with the learned potential OrbMol-v2 (42 atoms): 3,303 s on 16 vCPUs (AMD EPYC).", "ωB97X-D3(BJ) single points along a path, in PySCF (42 atoms): 1,459 s on 32 vCPUs (AMD EPYC).", "ωB97X-D3(BJ) relaxation of a complex, its vibrations, and single points in four functionals, in PySCF, 2 runs (42 atoms): 7,356 to 9,483 s each on 32 vCPUs (AMD EPYC)."]}